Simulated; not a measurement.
{"formula": "Ca2Mn2P2N", "space_group": "C2/m", "property": "magnetic ground state among collinear orders", "method": {"name": "r²SCAN", "program": "dft", "known_error": "On metals of V to Ni other than oxides and halides in our tests, it told rightly whether a magnet has a net moment or is an antiferromagnet in 82 of 96, made strong magnets' net moments 14% too large on average, and gave moments to 13 of 22 that have no magnetic order. Its competing phases and elements may have used any of our builds. Put on one zero, their energies agreed within 0.13 meV per atom in nine of ten, but about one magnetic run in fifty ended in another state."}, "notes": ["The moments are spins alone, and a site's is that within a sphere whose radius is about 0.4 of its atom's shortest bond.", "Plain r²SCAN's moments in the antiferromagnetic metals that we tested were about right where the measured ones are large, but 1 to 2 μB too high where those are about 2 μB or less. Plain r²SCAN also gives moments, small or large, to many metals that have no magnetic order."], "caution": "Some of these results are doubtful; see the notes after them.", "values": {"magnetic_order": "antiferromagnetic", "kind_of_order_is_decided_in_this_method": true, "net_moment_μB_per_formula_unit": 0.0, "site_moments_μB": {"Mn": [2.78, -2.78], "P": [0.07, -0.07]}, "list_of_orders": [{"order": "the ground state's order (spins opposed in all of the Mn–Mn pairs at 2.81 Å, none at 3.70 Å, all at 3.74 Å and none at 5.54 Å)", "energy_meV_per_magnetic_atom": -446}, {"order": "spins opposed in all of the Mn–Mn pairs at 2.81 Å, none at 3.70 Å, all at 3.74 Å and all at 5.54 Å", "energy_meV_per_magnetic_atom": -424}, {"order": "spins opposed in all of the Mn–Mn pairs at 2.81 Å, none at 3.70 Å, none at 3.74 Å and none at 5.54 Å", "energy_meV_per_magnetic_atom": -291}, {"order": "spins opposed in none of the Mn–Mn pairs at 2.81 Å, none at 3.70 Å, all at 3.74 Å and none at 5.54 Å", "energy_meV_per_magnetic_atom": -72}, {"order": "parallel spins", "energy_meV_per_magnetic_atom": 0}]}, "structure": {"cell": {"a": 11.192, "b": 3.704, "c": 6.81, "beta": 122.34}, "sites": [["Ca", "4i", 0.4434, 0, 0.7042], ["Mn", "4i", 0.1859, 0, 0.0707], ["P", "4i", 0.1802, 0, 0.7128], ["N", "2a", 0, 0, 0]], "relaxed_in": "r²SCAN", "starting_structure": "a guess, made by putting other elements into a known structure and scaling its cell"}, "ground_state": {"method": "r²SCAN", "program": "dft", "energy_above_hull_meV_per_atom": 3}, "notes_on_the_results": {"notes": ["By their coarse meshes of k-points, the list's energies can be several meV off.", "Spins are opposed in all of the Mn–Mn pairs at 2.81 Å and in none at 3.70 Å. The pairs that N bridges at over 140° are Mn–N–Mn at 3.74 Å (180°), all opposed.", "This is the lowest state found from 30 collinear starts. The list's distances and energies, per Mn, are from rougher runs with fewer k-points, on one structure close to the final one. With the two compared states relaxed and with the full k-points, this state lies 414 meV per Mn below parallel spins. The list leaves out further states, from +0.8 up.", "Parallel spins gain 119 meV per Mn over the state without moments, to which they first led, when they are relaxed from the opposed order's symmetrised structure and larger moments. That shifts atoms by up to 0.12 Å, and the gain includes any tilts or other moves that come with it. The comparison of the orders is with that state."]}}